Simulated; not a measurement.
{"formula": "Sr2Y3Sn4", "space_group": "P2_1/c", "property": "plasma frequency and Fermi velocity", "method": {"name": "r²SCAN", "program": "The DFT code and BoltzTraP2 26.3.1", "known_error": "In our tests on 28 metals, its plasma frequencies missed the measured ones by 13% in the median and were mostly too high, most of all in the magnets Fe and FeSn, at 1.7 and 2.6 times the measured."}, "notes": ["BoltzTraP2 interpolated the bands from 824 irreducible k-points. The sums over the Fermi surface are at 300 K, without spin–orbit coupling. The plasma frequency is Drude's, unscreened. All electrons are taken to have one mean free path λ, which isn't calculated. Correlations that make electrons heavier are left out.", "These are the figures of the magnetic order that is given, and can change much with that order."], "caution": "Some of these results are doubtful; see the notes after them.", "values": {"plasma_frequency_eV": 0.83, "rms_fermi_velocity_1e5_m_per_s": 1.83, "resistivity_times_mean_free_path_1e-16_ohm_m2": 152, "lowest_plasma_frequency_eV": 0.59, "highest_plasma_frequency_eV": 1.03, "resistivity_times_mean_free_path_along_best_axis_1e-16_ohm_m2": 110, "resistivity_times_mean_free_path_along_worst_axis_1e-16_ohm_m2": 226, "spin_polarisation_of_current_percent": 67}, "structure": {"cell": {"a": 8.405, "b": 8.548, "c": 8.118, "beta": 107.39}, "sites": [["Sr", "4e", 0.3087, 0.1781, 0.4334], ["Y", "2a", 0, 0, 0], ["Y", "4e", 0.2527, 0.6689, 0.2468], ["Sn", "4e", -0.0007, 0.1267, 0.6329], ["Sn", "4e", 0.4142, 0.5381, 0.6326]], "relaxed_in": "r²SCAN", "starting_structure": "a guess, made by putting other elements into another crystal's structure, and relaxing or resizing it with learned potentials"}, "ground_state": {"method": "r²SCAN", "program": "dft", "energy_above_hull_meV_per_atom": 0, "magnetic_order": "ferromagnetic", "kind_of_order_is_decided_in_this_method": false}, "notes_on_the_results": {"notes": ["The plasma frequency is 1.03 eV at 3° from c, 0.80 along b and 0.59 at 3° from the normal to the bc plane, with a root mean square of 0.83.", "The resistivity times λ is 110 × 10⁻¹⁶ Ω m² at 8° from c, 159 along b and 226 at 8° from the normal to the bc plane, with a harmonic mean of 152.", "The mean plasma frequency is 0.76 eV for the majority spin and 0.34 eV for the minority spin, which add in squares. In these sums the two spins have 0.16 and 0.08 states per eV and atom, with root-mean-square velocities of 2.06 and 1.27 × 10⁵ m/s. With one relaxation time, the current's spin polarisation is 67%, in favour of the majority spin.", "In this method it has few carriers, whose number rests on a slight overlap of the bands, so these figures are only rough.", "The remaining notes are on the crystal's structure and ground state.", "The magnetic order is undecided, since the lowest states are too close to rank with confidence. DFT often gives a metal weak moments that the real one lacks, so this one's may not be real."]}, "run_times": {"this_property": ["r²SCAN single point with band energies, 8 runs (18 atoms, 180 k-points, spin-polarised): from 68 s (bands at 412 k-points) to 5.2 min (bands at 320 k-points) on 16 vCPUs, summing to 19 min.", "BoltzTraP2, band interpolation and Boltzmann transport, 4 runs (18 atoms): from 3 s (14 bands, 120 irreducible k-points) to 5 s (14 bands, 824 irreducible k-points) on 4 vCPUs (AMD EPYC), summing to 17 s.", "Together these used 5.0 vCPU-hours."]}}